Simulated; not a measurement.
{"formula": "GeO", "space_group": "Pbcm", "property": "infrared spectrum", "method": {"name": "r²SCAN+rVV10, from the harmonic vibrations at Γ and the Born charges, with the response to a field in r²SCAN", "program": "dft", "known_error": "In our tests of r²SCAN on 200 measured infrared and Raman lines of 41 crystals, half of the frequencies were within 1.6% and nine in ten within 7%, soft ones worst, but no intensity was compared with a measurement."}, "notes": ["Only a few kinds of bond are examined in naming a mode's motion, so it may also stretch others.", "The lines are at their harmonic, transverse frequencies, and a negative one is imaginary. Stability away from Γ wasn't calculated. Intensities are areas, averaged over directions and for a mole of the formula as it's written. A relative one has the largest as 100, and is null where symmetry forbids the line. Brackets give the direction of the field that is absorbed. Only the main shares of the kinetic energy are given.", "The remaining notes are on the crystal's structure and ground state.", "The gap in r²SCAN+rVV10 is typically 20 to 30% too narrow, by our tests."], "caution": "Some of these results are doubtful; see the notes after them.", "structure": {"cell": {"a": 5.424, "b": 5.008, "c": 4.371}, "sites": [["Ge", "4d", 0.2164, 0.0269, 0.25], ["O", "4d", 0.1161, 0.3957, 0.25]], "relaxed_in": "r²SCAN+rVV10", "starting_structure": "a guess, made by putting other elements into another crystal's structure, and relaxing or resizing it with learned potentials"}, "values": {"infrared_active_lines": 7, "strongest_line_cm-1": null, "as_calculated_for_the_unstable_structure": {"strongest_line_cm-1": null, "its_intensity_km_per_mol": null, "total_intensity_km_per_mol": 1953, "highest_polar_longitudinal_frequency_cm-1": 671, "lines": [{"frequency_cm-1": -260, "symmetry": "B1u (∥ c)", "relative_intensity": 100, "raman_active": false, "kinetic_energy": "O 82%, Ge 18%", "motion": "stretches Ge–O"}, {"frequency_cm-1": -167, "symmetry": "B2g", "relative_intensity": null, "raman_active": true, "kinetic_energy": "Ge 69%, O 31%", "motion": "stretches Ge–O"}, {"frequency_cm-1": -64, "symmetry": "Au", "relative_intensity": null, "raman_active": false, "kinetic_energy": "Ge 95%"}, {"frequency_cm-1": 67, "symmetry": "B3g", "relative_intensity": null, "raman_active": true, "kinetic_energy": "Ge 96%"}, {"frequency_cm-1": 128, "symmetry": "B2u (∥ b)", "relative_intensity": 0, "raman_active": false, "kinetic_energy": "Ge 78%, O 22%"}, {"frequency_cm-1": 163, "symmetry": "Ag", "relative_intensity": null, "raman_active": true, "kinetic_energy": "Ge 94%"}, {"frequency_cm-1": 169, "symmetry": "B1g", "relative_intensity": null, "raman_active": true, "kinetic_energy": "Ge 88%"}, {"frequency_cm-1": 186, "symmetry": "B1g", "relative_intensity": null, "raman_active": true, "kinetic_energy": "Ge 92%"}, {"frequency_cm-1": 236, "symmetry": "B2g", "relative_intensity": null, "raman_active": true, "kinetic_energy": "O 69%, Ge 31%"}, {"frequency_cm-1": 253, "symmetry": "B3u (∥ a)", "relative_intensity": 0, "raman_active": false, "kinetic_energy": "Ge 99%"}, {"frequency_cm-1": 275, "symmetry": "Ag", "relative_intensity": null, "raman_active": true, "kinetic_energy": "Ge 91%"}, {"frequency_cm-1": 347, "symmetry": "Au", "relative_intensity": null, "raman_active": false, "kinetic_energy": "O 95%", "motion": "stretches Ge–O"}, {"frequency_cm-1": 369, "symmetry": "Ag", "relative_intensity": null, "raman_active": true, "kinetic_energy": "O 91%"}, {"frequency_cm-1": 379, "symmetry": "B2u (∥ b)", "relative_intensity": 17, "raman_active": false, "kinetic_energy": "O 71%, Ge 29%"}, {"frequency_cm-1": 416, "symmetry": "B1g", "relative_intensity": null, "raman_active": true, "kinetic_energy": "O 87%"}, {"frequency_cm-1": 433, "symmetry": "B2u (∥ b)", "relative_intensity": 58, "raman_active": false, "kinetic_energy": "O 89%", "motion": "stretches Ge–O"}, {"frequency_cm-1": 436, "symmetry": "B3g", "relative_intensity": null, "raman_active": true, "kinetic_energy": "O 96%", "motion": "stretches Ge–O"}, {"frequency_cm-1": 470, "symmetry": "B3u (∥ a)", "relative_intensity": 14, "raman_active": false, "kinetic_energy": "O 91%"}, {"frequency_cm-1": 499, "symmetry": "Ag", "relative_intensity": null, "raman_active": true, "kinetic_energy": "O 94%", "motion": "stretches Ge–O"}, {"frequency_cm-1": 565, "symmetry": "B3u (∥ a)", "relative_intensity": 38, "raman_active": false, "kinetic_energy": "O 90%", "motion": "stretches Ge–O"}, {"frequency_cm-1": 569, "symmetry": "B1g", "relative_intensity": null, "raman_active": true, "kinetic_energy": "O 93%", "motion": "stretches Ge–O"}]}}, "ground_state": {"method": "r²SCAN+rVV10", "program": "dft", "energy_above_hull_meV_per_atom": 278, "magnetic_order": "none"}, "notes_on_the_results": {"notes": ["By symmetry, the optical modes are 4Ag + 4B1g + 2B2g + 2B3g, seen in Raman spectra alone; B1u + 3B2u + 3B3u, seen in infrared spectra alone; and 2Au, seen in neither.", "The mode at 260i cm⁻¹ would give the strongest line if its frequency were real. No line or strength counts as a value, since the structure is unstable.", "The Born charges, as means over directions and each element's atoms, are 2.83 for Ge and −2.83 for O. A line's dipole needn't follow from the mean Born charges, since their principal values run from 2.37 to 3.40 for Ge and from −3.51 to −1.58 for O.", "An imaginary frequency means that in r²SCAN+rVV10 the crystal would distort along that vibration. Moving the atoms along the vibration at 260i cm⁻¹ would lower the space group to Pca2_1.", "The remaining notes are on the crystal's structure and ground state.", "Another structure of this formula, one built by analogy with a form of PbO, in space group Pca2_1, lies 108 meV per atom below the crystal."]}, "run_times": {"this_property": ["r²SCAN+rVV10 finite-difference Γ-point phonons with their ground state (8 atoms, 72 k-points): 25 s on 16 vCPUs (Intel Xeon).", "r²SCAN DFPT permittivity and Born charges with their ground state (8 atoms, 72 k-points, further k-points of its own for the field's response): 20 s on 4 vCPUs (AMD EPYC).", "Together these used 8.0 vCPU-minutes."]}}